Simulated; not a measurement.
{"material": "amorphous Si₁₆As₁₃Se₇₁", "family": "chalcogenide glasses", "design": {"Ge": 0, "As": 13, "Sb": 0, "Si": 16, "Ga": 0, "chalcogens": {"Se": 100}}, "nominal_atomic_percent": {"Si": 16, "As": 13, "Se": 71.0}, "method": "One small cell of this glass, which a learned potential quenched from the melt. r²SCAN-D3 in the DFT code relaxed the atoms without spin, in a cell whose volume the potential had set, and HSE06 was run on the result. A gap lies between a cell's highest filled and lowest empty levels at Γ. The gap without tail states leaves about four orbitals per hundred atoms out of each band. The formation energy is from the elements' crystals, with no correction. The quench is many orders of magnitude faster than any real melt's, and the glass has no hydrogen or pores, so a deposited film may be denser or lighter. This composition may crystallise or unmix when it is really melted. In tests r²SCAN-D3 lowered the potential's resting cells by 20 to 75 meV/atom, so the potential's structures are approximate.", "check_against_measurements": "None of these values has been checked against measurements.", "atoms_in_the_cell": {"As": 10, "Se": 57, "Si": 13}, "shows_crystalline_order": false, "formation_energy_ev_per_atom": -0.18, "r2scan_gap_ev": 0.17, "r2scan_gap_without_tail_states_ev": 1.869, "hse06_gap_ev": 0.264, "hse06_gap_without_tail_states_ev": 2.44, "relaxation": {"converged": true, "steps": 18, "energy_change_ev": -1.707, "largest_force_left_ev_per_angstrom": 0.031}, "structure_from_the_learned_potential": {"cubic_cell_side_angstrom": 13.691, "positions_angstrom": {"As": [[0.047, 5.347, 6.689], [1.94, 5.949, 8.273], [7.727, 6.631, 9.789], [5.2, 8.868, 8.751], [2.726, 1.247, 0.613], [3.251, 0.788, 4.28], [6.485, 4.081, 6.868], [11.987, 11.963, 0.501], [8.455, 0.835, 0.145], [0.278, 7.94, 11.61]], "Se": [[2.256, 9.222, 4.166], [1.131, 9.745, 0.523], [5.892, 7.356, 11.287], [0.737, 9.048, 7.544], [10.618, 10.102, 13.386], [9.998, 10.692, 8.098], [1.514, 6.177, 12.701], [13.489, 0.084, 11.298], [4.693, 4.683, 9.909], [10.175, 3.464, 1.307], [8.176, 6.63, 0.624], [7.654, 12.336, 13.129], [10.404, 0.857, 12.378], [6.435, 10.68, 9.85], [0.007, 4.979, 2.074], [6.06, 5.809, 1.231], [11.536, 6.653, 13.409], [7.75, 12.004, 7.232], [10.911, 8.119, 2.76], [11.104, 7.783, 6.537], [9.922, 4.235, 11.147], [12.428, 1.786, 3.788], [6.42, 9.577, 11.936], [11.743, 11.855, 7.281], [6.84, 13.527, 3.945], [10.87, 4.682, 4.68], [7.192, 7.902, 7.796], [2.857, 3.78, 8.722], [2.932, 12.435, 9.744], [2.341, 8.865, 10.615], [2.481, 11.472, 13.314], [1.472, 0.576, 5.919], [12.844, 6.484, 9.931], [4.592, 2.564, 5.489], [3.533, 6.623, 6.574], [6.476, 3.663, 2.107], [12.321, 11.01, 5.097], [3.589, 3.279, 13.283], [13.012, 3.164, 7.448], [0.338, 7.845, 4.083], [4.337, 10.223, 6.881], [4.908, 0.385, 1.16], [5.833, 13.494, 7.511], [8.139, 2.54, 6.141], [2.329, 2.355, 2.735], [13.445, 10.859, 2.079], [13.191, 3.159, 12.553], [7.062, 2.218, 12.393], [10.315, 12.547, 2.198], [13.298, 11.434, 10.876], [1.967, 0.709, 10.626], [6.415, 3.262, 9.107], [1.446, 4.278, 5.041], [9.549, 7.97, 10.653], [8.051, 7.035, 4.433], [7.556, 9.966, 2.169], [8.667, 12.595, 5.123]], "Si": [[12.964, 8.917, 5.79], [10.939, 3.024, 12.863], [10.974, 6.268, 11.224], [1.842, 11.017, 11.163], [8.645, 7.966, 2.442], [5.547, 2.438, 0.391], [2.699, 8.747, 6.35], [0.201, 2.426, 5.467], [10.326, 6.897, 4.572], [6.363, 1.162, 5.756], [13.326, 5.221, 13.536], [9.016, 11.192, 0.889], [11.889, 3.808, 2.801]]}}, "structure_relaxed_by_dft": {"cubic_cell_side_angstrom": 13.691, "positions_angstrom": {"As": [[0.13, 5.245, 6.972], [2.106, 5.747, 8.494], [7.949, 6.598, 9.443], [5.11, 8.635, 8.737], [2.693, 1.189, 0.807], [3.086, 0.643, 4.299], [6.635, 4.116, 6.66], [11.952, 12.047, 0.244], [8.485, 0.957, 0.25], [0.313, 7.944, 11.636]], "Se": [[2.312, 9.232, 4.246], [1.441, 9.942, 0.583], [6.079, 6.89, 11.05], [0.616, 9.061, 7.565], [10.512, 10.206, 13.216], [10.643, 11.381, 8.331], [1.597, 6.304, 12.874], [13.004, 13.306, 10.134], [4.756, 3.9, 10.026], [10.182, 3.65, 1.241], [8.112, 6.632, 0.495], [7.551, 12.532, 13.217], [10.271, 0.988, 12.309], [5.486, 10.445, 10.325], [13.688, 5.037, 2.119], [5.93, 6.021, 1.135], [11.622, 6.713, 13.32], [7.863, 12.082, 7.84], [10.861, 8.271, 2.589], [11.022, 7.969, 6.413], [9.973, 4.271, 11.081], [12.324, 1.843, 3.817], [6.468, 8.972, 11.99], [12.412, 12.221, 7.132], [7.012, 12.986, 4.319], [10.959, 4.877, 4.662], [7.31, 8.28, 7.817], [2.907, 3.511, 8.637], [2.693, 12.504, 9.569], [2.351, 8.795, 10.601], [2.827, 11.464, 13.128], [1.328, 0.538, 5.937], [12.969, 6.494, 9.922], [4.702, 2.285, 5.421], [3.436, 6.609, 6.637], [6.026, 3.966, 2.295], [12.409, 11.161, 4.999], [3.44, 3.144, 13.269], [12.878, 3.055, 7.534], [0.358, 7.921, 4.053], [4.246, 10.217, 7.083], [4.949, 0.498, 1.347], [5.923, 13.483, 7.704], [8.23, 2.427, 6.099], [2.21, 2.328, 2.878], [13.569, 11.153, 1.831], [13.224, 3.219, 12.561], [7.031, 2.43, 12.611], [10.346, 12.616, 2.044], [13.256, 11.128, 11.112], [1.406, 0.494, 10.635], [6.658, 3.162, 8.814], [1.366, 4.275, 5.135], [9.633, 7.947, 10.49], [8.0, 7.095, 4.281], [7.495, 10.017, 2.015], [8.861, 12.481, 5.717]], "Si": [[12.937, 9.059, 5.715], [10.972, 3.097, 12.816], [11.051, 6.284, 11.148], [1.89, 10.99, 11.09], [8.597, 8.02, 2.285], [5.446, 2.59, 0.533], [2.61, 8.745, 6.454], [0.101, 2.431, 5.53], [10.294, 7.073, 4.438], [6.484, 0.95, 5.807], [13.387, 5.267, 13.583], [8.965, 11.278, 0.806], [11.844, 3.861, 2.826]]}}, "run_times": ["a learned potential's quench at 0.5 K/ps in LAMMPS, 4 melts to a run, 4 runs (400 atoms): 6,030 to 7,204 s each on 4 vCPUs (AMD EPYC).", "a learned potential's quench of 6 small cells in LAMMPS (80 atoms): 224 s on 4 vCPUs (AMD EPYC).", "r²SCAN-D3 relaxation, 6 runs (77 to 80 atoms): 104 to 556 s each on 16 vCPUs (AMD EPYC, Intel Xeon).", "r²SCAN-D3 single point, 6 runs (77 to 80 atoms): 7 to 31 s each on 16 vCPUs (AMD EPYC, Intel Xeon).", "HSE06 single point, 6 runs (77 to 80 atoms): 24 to 94 s each on 16 vCPUs (AMD EPYC, Intel Xeon)."]}